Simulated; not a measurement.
{"property": "wetting of a surface by a metal: the energies of its first pseudomorphic layers", "metal": "Al", "substrate": "Hf(0001)", "series": ["Whole layers on Hf(0001), by the metal", "Whole layers of Al, by the substrate"], "slab": "The slab was cut from the bulk crystal, and its lowest 2 atoms are held. Its cell has 8 atoms.", "method": "Plane-wave PAW DFT, with a dipole correction, a 15×15 k-mesh and 0.15 eV of Gaussian smearing, from which the energies are extrapolated to none. r²SCAN+rVV10 (cutoff 450 eV) chose the structures. PBEsol (420 eV), rev-vdW-DF2 (420 eV) and RPBE (420 eV) relaxed those again wherever they give a value, with no wider search. Each of these has its own lattice constant, with r²SCAN+rVV10's c/a. In the DFT code each final energy had a search for lower electronic states with collinear spins, which doesn't try every magnetic order. There is no spin–orbit, zero-point or thermal term, and no vibrations were calculated. The free atom is in each method's lowest state, which needn't be the real atom's.", "search": "Each layer has one atom in the face's smallest cell. It was relaxed from each deep hollow of the best stack so far. Each method then relaxed the best again from a shifted start with no symmetry, while the other places may be saddles. The buried layer began as the first, with its atom and the substrate's top one swapped. The face's smallest cell allows nothing with a longer period, such as a slightly denser or looser layer, a dislocation, a ripple, or an alloy or antiferromagnetic order within a layer, any of which could lie lower. The clean face is unreconstructed too, which favours wetting where the real one reconstructs.", "definitions": "A layer's energy is the best stack's with it less the best without it, for each atom, over the unstrained bulk metal. If the first is negative, a whole layer is lower than large islands on this bare surface, so the metal wets it in equilibrium. If it's positive, this pseudomorphic layer alone doesn't wet.", "known_errors": "This method missed our own mark against measurements. In r²SCAN+rVV10 the first layer's sign gave the observed growth in 29 of 35 pairs, and wrongly said 'wets' in 1 and 'does not wet' in 5, while guessing that metals alone are wetted gets 29. Most of the latter misses are cobalt's. Real growth needn't be in equilibrium, and no nitride or carbide was among those pairs. On twelve of their own faces, metals' layers, which should be zero, were within 0.04 eV of it (about 1% of their cohesive energies). The smallest cell can hold a layer that isn't stable. Growing a stack layer by layer can miss a lower one. ", "doubts": ["Some of these results are doubtful; see the notes after them."], "layers'_energies_over_the_bulk_metal_eV": {"layer 1": {"r²SCAN+rVV10": -0.58, "PBEsol": -0.53, "rev-vdW-DF2": -0.55, "RPBE": -0.48}, "layer 2": {"r²SCAN+rVV10": 0.14, "PBEsol": 0.07, "rev-vdW-DF2": 0.04, "RPBE": 0.07}, "layer 3": {"r²SCAN+rVV10": 0.08, "PBEsol": 0.04, "rev-vdW-DF2": 0.02, "RPBE": 0.04}}, "agreement_on_the_sign": {"layer 1": "all 4 methods agree", "layer 2": "too close to tell, as a value is within 0.04 eV of zero", "layer 3": "too close to tell, as a value is within 0.04 eV of zero"}, "first_layer's_change_of_the_surface_energy_J_per_m2": {"r²SCAN+rVV10": -1.05, "PBEsol": -0.98, "rev-vdW-DF2": -1.01, "RPBE": -0.85}, "first_layer's_binding_against_free_atoms_eV": {"r²SCAN+rVV10": 4.32, "PBEsol": 4.34, "rev-vdW-DF2": 3.9, "RPBE": 3.64}, "first_layer_buried_under_the_substrate's_top_layer_over_lying_on_it_eV": {"r²SCAN+rVV10": 0.33, "PBEsol": 0.29, "rev-vdW-DF2": 0.31, "RPBE": 0.25}, "free_atom's_unpaired_electrons": {"r²SCAN+rVV10": 1.0, "PBEsol": 1.0, "rev-vdW-DF2": 1.0, "RPBE": 1.0}, "bulk_metal_cohesive_energy_eV": {"r²SCAN+rVV10": 3.74, "PBEsol": 3.81, "rev-vdW-DF2": 3.35, "RPBE": 3.16}, "in_r²SCAN+rVV10": {"surface_cell_ang": [[3.186, 0.0], [1.593, 2.759]], "bulk_metal": "fcc, with a = 3.990 Å", "principal_strains_of_the_layers_percent": {"against its own fcc (111)": [12.9, 12.9]}, "clean_slab": {"work_function_eV": 4.35}, "with 1 layer": {"neighbours_beneath_from_the_first_layer_up": ["3 Hf at 2.97 Å"], "top_layer's_other_places_over_this_one_eV": {"3 Hf at 2.97 Å, and straight above Hf at a depth of 4.80 Å": 0.05}, "Hirshfeld_moments_from_the_first_layer_up_muB": [0.0], "work_function_eV": 4.47, "atoms_ang": ["Hf 0.000 0.000 2.000", "Hf 3.186 1.840 4.513", "Hf 0.000 0.000 7.077", "Hf 3.186 1.840 9.569", "Hf 0.000 0.000 12.100", "Hf 3.186 1.840 14.585", "Hf 0.000 0.000 17.157", "Hf 3.186 1.840 19.613", "Al 6.372 3.679 21.940"]}, "with 2 layers": {"neighbours_beneath_from_the_first_layer_up": ["3 Hf at 2.97 Å", "3 Al at 2.85 Å, and straight above Hf at a depth of 4.51 Å"], "top_layer's_other_places_over_this_one_eV": {"3 Al at 2.88 Å, and straight above Hf at a depth of 7.02 Å": 0.07}, "Hirshfeld_moments_from_the_first_layer_up_muB": [0.0, 0.0], "work_function_eV": 4.59, "atoms_ang": ["Hf 0.000 0.000 2.000", "Hf 3.186 1.840 4.513", "Hf 0.000 0.000 7.076", "Hf 3.186 1.840 9.570", "Hf 0.000 0.000 12.100", "Hf 3.186 1.840 14.587", "Hf 0.000 0.000 17.163", "Hf 3.186 1.840 19.608", "Al 6.373 3.679 21.939", "Al 7.966 4.599 24.117"]}, "with 3 layers": {"neighbours_beneath_from_the_first_layer_up": ["3 Hf at 2.96 Å", "3 Al at 2.77 Å, and straight above Hf at a depth of 4.39 Å", "3 Al at 2.81 Å, and straight above Hf at a depth of 8.96 Å"], "top_layer's_other_places_over_this_one_eV": {"3 Al at 2.80 Å, and straight above Al at a depth of 4.19 Å": 0.05}, "Hirshfeld_moments_from_the_first_layer_up_muB": [0.0, 0.0, 0.0], "work_function_eV": 4.35, "atoms_ang": ["Hf 0.000 0.000 2.000", "Hf 3.186 1.840 4.513", "Hf 0.001 -0.001 7.075", "Hf 3.188 1.838 9.571", "Hf 0.002 -0.002 12.096", "Hf 3.189 1.837 14.589", "Hf 0.004 -0.003 17.158", "Hf 3.190 1.836 19.604", "Al 6.376 3.675 21.922", "Al 7.969 4.595 23.995", "Al 9.562 5.515 26.117"]}, "with the buried layer": {"top_atoms_ang": ["Hf 3.185 1.839 14.620", "Hf -0.001 0.000 17.101", "Al 3.185 1.839 19.457", "Hf 4.778 2.759 21.758"]}}, "notes_on_the_results": {"doubts": ["The clean slab is magnetic in r²SCAN+rVV10 and RPBE, which may be an artefact, and the energies there include whatever of that magnetism the metal quenches."]}, "run_times": ["r²SCAN+rVV10 relaxation of a bulk metal in the DFT code, 2 runs (1 to 2 atoms): 7 to 16 s each on 8 vCPUs (AMD EPYC).", "r²SCAN+rVV10 relaxation of a clean slab (8 atoms): 300 s on 16 vCPUs (AMD EPYC).", "r²SCAN+rVV10 relaxation of whole layers, with the search for lower states, in the DFT code, 8 runs (9 to 11 atoms): 167 to 1,398 s each on 8 vCPUs (AMD EPYC, Intel Xeon).", "r²SCAN+rVV10 relaxation of whole layers from a shifted start, with no symmetry, in the DFT code, 4 runs (9 to 11 atoms): 239 to 334 s each on 8 vCPUs (AMD EPYC).", "PBEsol relaxation of a bulk metal in the DFT code, 2 runs (1 to 2 atoms): 5 to 10 s each on 8 vCPUs (AMD EPYC).", "PBEsol relaxation of a clean slab (8 atoms): 28 s on 16 vCPUs (AMD EPYC).", "PBEsol relaxation of whole layers, with the search for lower states, in the DFT code, 4 runs (9 to 11 atoms): 83 to 386 s each on 8 vCPUs (AMD EPYC).", "PBEsol relaxation of whole layers from a shifted start, with no symmetry, in the DFT code, 4 runs (9 to 11 atoms): 61 to 138 s each on 8 vCPUs (AMD EPYC).", "rev-vdW-DF2 relaxation of a bulk metal in the DFT code, 2 runs (1 to 2 atoms): 6 to 12 s each on 8 vCPUs (AMD EPYC).", "rev-vdW-DF2 relaxation of a clean slab (8 atoms): 25 s on 16 vCPUs (AMD EPYC).", "rev-vdW-DF2 relaxation of whole layers, with the search for lower states, in the DFT code, 4 runs (9 to 11 atoms): 171 to 418 s each on 8 vCPUs (AMD EPYC).", "rev-vdW-DF2 relaxation of whole layers from a shifted start, with no symmetry, in the DFT code, 4 runs (9 to 11 atoms): 59 to 319 s each on 8 vCPUs (AMD EPYC, Intel Xeon).", "RPBE relaxation of a bulk metal in the DFT code, 2 runs (1 to 2 atoms): 6 to 22 s each on 8 vCPUs (AMD EPYC).", "RPBE relaxation of a clean slab (8 atoms): 32 s on 16 vCPUs (AMD EPYC).", "RPBE relaxation of whole layers, with the search for lower states, in the DFT code, 4 runs (9 to 11 atoms): 218 to 636 s each on 8 vCPUs (AMD EPYC, Intel Xeon).", "RPBE relaxation of whole layers from a shifted start, with no symmetry, in the DFT code, 4 runs (9 to 11 atoms): 155 to 292 s each on 8 vCPUs (AMD EPYC).", "r²SCAN+rVV10 single point of a clean slab, with the search for lower states, in the DFT code (8 atoms): 186 s on 16 vCPUs (AMD EPYC).", "r²SCAN+rVV10 states of a free atom in the DFT code (1 atoms): 222 s on 8 vCPUs (AMD EPYC).", "PBEsol single point of a clean slab, with the search for lower states, in the DFT code (8 atoms): 90 s on 16 vCPUs (AMD EPYC).", "PBEsol states of a free atom in the DFT code (1 atoms): 65 s on 8 vCPUs (AMD EPYC).", "rev-vdW-DF2 single point of a clean slab, with the search for lower states, in the DFT code (8 atoms): 69 s on 16 vCPUs (AMD EPYC).", "rev-vdW-DF2 states of a free atom in the DFT code (1 atoms): 147 s on 8 vCPUs (AMD EPYC).", "RPBE single point of a clean slab, with the search for lower states, in the DFT code (8 atoms): 120 s on 16 vCPUs (AMD EPYC).", "RPBE states of a free atom in the DFT code (1 atoms): 41 s on 8 vCPUs (AMD EPYC)."]}